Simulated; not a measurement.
{"formula": "GdBr3·6H2O", "space_group": "P2/c", "property": "magnetic ground state among collinear orders", "method": {"name": "r²SCAN+rVV10", "program": "dft", "known_error": "On compounds whose moments are Gd's in our tests, it told rightly whether a magnet has a net moment or is an antiferromagnet in 74 of 88, and gave a net moment to 14 of the 68 antiferromagnets. Its competing phases and elements may have used any of our builds. Put on one zero, their energies agreed within 0.13 meV per atom in nine of ten, but about one magnetic run in fifty ended in another state."}, "notes": ["The moments are spins alone, and a site's is that within a sphere whose radius is about 0.4 of its atom's shortest bond.", "This is the lowest state found from ten collinear starts.", "In a crystal of molecules, the gap in r²SCAN+rVV10 was typically 35 to 45% narrower than by G₀W₀ in our tests."], "caution": "Some of these results are doubtful; see the notes after them.", "structure": {"cell": {"a": 8.035, "b": 6.646, "c": 12.377, "beta": 127.05}, "sites": [["Gd", "2e", 0, 0.1702, 0.25], ["O", "4g", 0.0528, 0.4258, 0.1406], ["O", "4g", 0.2661, 0.0666, 0.2285], ["O", "4g", 0.3242, 0.3197, 0.431], ["H", "4g", 0.0314, 0.451, 0.8903], ["H", "4g", 0.1935, 0.4709, 0.177], ["H", "4g", 0.2481, 0.0969, 0.1444], ["H", "4g", 0.3287, 0.0669, 0.7543], ["H", "4g", 0.3621, 0.3458, 0.521], ["H", "4g", 0.4512, 0.2657, 0.4483], ["Br", "2f", 0.5, 0.6321, 0.25], ["Br", "4g", 0.2082, 0.1575, 0.9495]], "relaxed_in": "r²SCAN+rVV10", "starting_structure": "a guess, made by putting other elements into another crystal's structure, and relaxing or resizing it with learned potentials"}, "values": {"magnetic_order": "ferromagnetic", "kind_of_order_is_decided_in_this_method": false, "net_moment_μB_per_formula_unit": 7.0, "magnetisation_T": 0.31, "site_moments_μB": {"Gd": 6.89}}, "ground_state": {"method": "r²SCAN+rVV10", "program": "dft", "energy_above_hull_meV_per_atom": 0}, "notes_on_the_results": {"notes": ["The lowest orders that were compared lie within 1 meV per magnetic atom of each other, so in this method the crystal would order only below about 10 K, if at all, unless other pairs of spins couple more strongly.", "The magnetic order is undecided, since the lowest states are too close to rank with confidence. One of them has opposed spins and no net moment, and the values are for another."]}}